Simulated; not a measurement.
{"formula": "Gd5O4(TeO3)2Cl3", "space_group": "C2/m", "property": "orbital make-up of the electronic states", "method": {"name": "r²SCAN, with Löwdin's projections of the states", "program": "our DFT code", "known_error": "In our tests on 61 crystals, our DFT code and VASP agreed within 0.05 eV on a centre and 1 point on a share nine times in ten, but another choice of orbitals often changes a share by 10 to 60% of itself, and typically moves a centre by 0.1 eV, or by 0.3 for an early metal's d and 0.7 for a metal's p."}, "notes": ["Our DFT code projects the states on free atoms' orbitals, made orthogonal by Löwdin's method, and our own script averages over energy, so counts and shares are approximate.", "A shell's centre is the mean energy of the middle 80% of its filled states, over all its element's atoms, and its marks are the means around their 10% and 90% points. Its count includes its share of the bonds, so a formally empty shell has one too.", "What a shell has below the lowest energy that is counted, as in the 2s bands of N, O and F, is left out, so its count can be short.", "r²SCAN puts Gd's filled 4f states about 3 eV too high, and its empty ones too low.", "Energies are from the valence-band top, and states are counted down to −12 eV, or −17 for Te 5s. A shell may have gaps between its marks, so its centre is a mean and needn't be a level. Weight in a distant band can pull a mark far out, and the centre too.", "The shares of the highest filled and the lowest empty state are means over any states that are degenerate with them. Those within 0.3 eV can differ, since a flatter band nearby can outweigh that state.", "The rest of the states lies in shells that aren't named, such as most elements' outer s, or in no orbital, as between the atoms. Most metals' empty p shells aren't projected on, so their neighbours' counts and shares take in part of that weight.", "The d shell of Gd is wide enough to take in part of the neighbours' states, so its weight in the filled states can be too high.", "These states are calculated without spin–orbit coupling, which would split Gd 4f and Te 5p.", "The remaining notes are on the crystal's structure and ground state.", "The gap in r²SCAN is typically 20 to 30% too narrow, by our tests.", "r²SCAN can choose the wrong magnetic order, or give one to a crystal that really has none."], "caution": "The crystal's structure or ground state is in some doubt; see the notes after the results.", "structure": {"cell": {"a": 12.369, "b": 5.574, "c": 10.068, "beta": 89.74}, "sites": [["Gd", "2a", 0, 0, 0], ["Gd", "4i", 0.2897, 0, 0.1023], ["Gd", "4i", 0.4018, 0, 0.7732], ["Te", "4i", 0.0883, 0, 0.6713], ["Cl", "2d", 0, 0.5, 0.5], ["Cl", "4i", 0.1623, 0, 0.3451], ["O", "4i", 0.2322, 0, 0.7132], ["O", "8j", 0.0555, 0.2436, 0.798], ["O", "8j", 0.1448, 0.2535, 0.0573]], "relaxed_in": "r²SCAN", "starting_structure": "a guess, made by putting other elements into another crystal's structure, and relaxing or resizing it with learned potentials"}, "values": {"filled_shells": {"Gd 5d": {"electrons_per_atom": 1.2, "centre_eV": -2.41, "lower_mark_eV": -4.4, "upper_mark_eV": -1.0}, "Gd 4f": {"electrons_per_atom": 7.1, "centre_eV": -2.41, "lower_mark_eV": -2.7, "upper_mark_eV": -1.8}, "Te 5s": {"electrons_per_atom": 1.3, "centre_eV": -8.17, "lower_mark_eV": -9.6, "upper_mark_eV": -1.1}, "Te 5p": {"electrons_per_atom": 1.9, "centre_eV": -4.32, "lower_mark_eV": -5.2, "upper_mark_eV": -1.4}, "Cl 3p": {"electrons_per_atom": 5.5, "centre_eV": -1.62, "lower_mark_eV": -3.0, "upper_mark_eV": -0.6}, "O 2p": {"electrons_per_atom": 4.9, "centre_eV": -2.17, "lower_mark_eV": -4.7, "upper_mark_eV": -0.6}}, "shares_within_0.3_eV_of_the_valence_band_top_percent": {"O 2p": 79, "Gd 4f": 8, "Cl 3p": 6, "Gd 5d": 4, "Te 5p": 1, "Te 5s": 1, "the rest": 2}, "shares_within_0.3_eV_of_the_conduction_band_bottom_percent": {"Te 5p": 52, "O 2p": 16, "Gd 5d": 9, "Gd 4f": 6, "Cl 3p": 1, "the rest": 15}, "shares_of_the_highest_filled_state_percent": {"O 2p": 81, "Gd 4f": 11, "Gd 5d": 4, "Cl 3p": 2, "the rest": 2}, "shares_of_the_lowest_empty_state_percent": {"Te 5p": 55, "O 2p": 16, "Gd 5d": 11, "Gd 4f": 3, "Cl 3p": 1, "the rest": 15}}, "ground_state": {"method": "r²SCAN", "program": "our DFT code", "energy_above_hull_meV_per_atom": 0, "magnetic_order": "antiferromagnetic", "kind_of_order_is_decided_in_this_method": false}, "notes_on_the_results": {"notes": ["The remaining notes are on the crystal's structure and ground state.", "The magnetic order is undecided, since the lowest states are too close to rank with confidence."]}, "run_times": {"this_property": ["Our DFT code, r²SCAN single point with density of states (40 atoms, 5×5×5 k-mesh, 11×11×11 k-mesh for the density of states, spin-polarised): 20 min on 16 vCPUs (Intel Xeon)."]}}